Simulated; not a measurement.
{"formula": "Fr3KTe2O8", "space_group": "P-3m1", "property": "band gap", "method": {"name": "HSE06, without phonons or spin–orbit coupling, but for the values that name the coupling", "program": "dft", "known_error": "In our tests on crystals other than halides to which it gave 4 to 6 eV, HSE06 missed 14 measured band gaps by 0.4 eV on average, nearly always too narrow, and 28 edges of absorption by as much, either way."}, "notes": ["The change that spin–orbit coupling makes to the gap is from HSE06 made self-consistent with it.", "The remaining notes are on the crystal's structure and ground state.", "Nearly all the compounds of Fr from which the hull is built are copies of like elements' compounds, so a missing competing phase is likelier than usual."], "values": {"band_gap_eV": 4.68, "gap_type": "indirect", "valence_top_at": "K", "conduction_bottom_at": "Γ", "least_direct_gap_eV": 4.73, "least_direct_gap_at": "Γ", "band_gap_with_spin_orbit_eV": 4.62, "gap_type_with_spin_orbit": "direct, or nearly so", "least_direct_gap_with_spin_orbit_eV": 4.62}, "structure": {"cell": {"a": 6.649, "c": 8.552}, "sites": [["Fr", "1a", 0, 0, 0], ["Fr", "2d", "1/3", "2/3", 0.3317], ["K", "1b", 0, 0, 0.5], ["Te", "2d", "1/3", "2/3", 0.7778], ["O", "2d", "1/3", "2/3", -0.0102], ["O", "6i", 0.1854, 0.8146, 0.7001]], "relaxed_in": "r²SCAN", "starting_structure": "a guess, made by putting other elements into another crystal's structure, with its cell estimated from like compounds, by learned potentials and a fit to DFT's volumes"}, "ground_state": {"method": "r²SCAN", "program": "dft", "energy_above_hull_meV_per_atom": 2, "band_gap_eV": 3.53, "band_gap_with_spin_orbit_eV": 3.5, "magnetic_order": "none"}, "run_times": {"this_property": ["HSE06 single point with band energies (14 atoms, 18 k-points, bands at 2 k-points): 10 s on 16 vCPUs (AMD EPYC).", "HSE06 single point (14 atoms, 18 k-points): 18 s on 16 vCPUs (Intel Xeon).", "HSE06+SOC single point (14 atoms, 18 k-points): 3.6 min on 32 vCPUs (Intel Xeon).", "Together these used 2.0 vCPU-hours."]}}